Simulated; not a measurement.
{"formula": "TiMn6Si6", "space_group": "P6/mmm", "property": "orbital make-up of the electronic states", "method": {"name": "r²SCAN, with Löwdin's projections of the states", "program": "our DFT code", "known_error": "In our tests on 61 crystals, our DFT code and VASP agreed within 0.05 eV on a centre and 1 point on a share nine times in ten, but another choice of orbitals often changes a share by 10 to 60% of itself, and typically moves a centre by 0.1 eV, or by 0.3 for an early metal's d and 0.7 for a metal's p."}, "notes": ["Our DFT code projects the states on free atoms' orbitals, made orthogonal by Löwdin's method, and our own script averages over energy, so counts and shares are approximate.", "A shell's centre is the mean energy of the middle 80% of its filled states, over all its element's atoms, and its marks are the means around their 10% and 90% points. Its count includes its share of the bonds, so a formally empty shell has one too.", "Energies are from the Fermi level, and states are counted down to −12 eV, or −17 for Ti 3d and Si 3p. A shell may have gaps between its marks, so its centre is a mean and needn't be a level. Weight in a distant band can pull a mark far out, and the centre too.", "Densities of states are of both spins, and are converged to about 5%, except beside narrow peaks and in dips. Those at the Fermi level are averaged over about 0.1 eV, so beside a steep edge they take in its tail.", "The rest of the states lies in shells that aren't named, such as most elements' outer s, or in no orbital, as between the atoms. Most metals' empty p shells aren't projected on, so their neighbours' counts and shares take in part of that weight.", "The remaining notes are on the crystal's structure and ground state.", "r²SCAN can give a metal moments that are too large, or that the real one lacks, and can choose the wrong order."], "values": {"filled_shells": {"Ti 3d": {"electrons_per_atom": 3.0, "centre_eV": -2.12, "lower_mark_eV": -5.8, "upper_mark_eV": -0.6}, "Mn 3d": {"electrons_per_atom": 6.0, "centre_eV": -2.3, "lower_mark_eV": -4.9, "upper_mark_eV": -0.8}, "Si 3p": {"electrons_per_atom": 2.9, "centre_eV": -4.05, "lower_mark_eV": -8.1, "upper_mark_eV": -1.4}}, "states_at_the_fermi_level_per_eV_per_atom": 0.3, "mean_states_per_eV_per_atom_in_ranges_from_the_fermi_level": {"−1.5 to 0 eV": 0.85, "−0.3 to 0 eV": 0.21, "0 to 0.3 eV": 0.42, "0 to 1.5 eV": 0.58}, "shares_at_the_fermi_level_percent": {"Mn 3d": 54, "Ti 3d": 26, "Si 3p": 13, "the rest": 7}, "states_at_the_fermi_level_per_eV_per_atom_of_its_element": {"Ti 3d": 1.01, "Mn 3d": 0.35, "Si 3p": 0.084}}, "structure": {"cell": {"a": 4.93, "c": 7.817}, "sites": [["Ti", "1a", 0, 0, 0], ["Mn", "6i", 0.5, 0, 0.249], ["Si", "2c", "1/3", "2/3", 0], ["Si", "2d", "1/3", "2/3", 0.5], ["Si", "2e", 0, 0, 0.3395]], "relaxed_in": "r²SCAN", "starting_structure": "a guess, made by putting other elements into a structure that a learned potential had relaxed, and scaling its cell"}, "ground_state": {"method": "r²SCAN", "program": "our DFT code", "energy_above_hull_meV_per_atom": 36, "magnetic_order": "antiferromagnetic"}, "notes_on_the_results": {"notes": ["Within 1.5 eV of the Fermi level the density of states, per eV and atom and averaged over about 0.1 eV, is highest (1.64) at −1.20 eV. It stays above half of that from −1.63 to −0.58 eV, which reaches beyond those 1.5 eV. Within 1.5 eV of the Fermi level it is lowest (0.21) at −0.25 eV."]}, "run_times": {"this_property": ["Our DFT code, r²SCAN single point with density of states (26 atoms, 192 k-points, 1,125-point k-mesh for the density of states, spin-polarised): 53 s on 16 vCPUs (AMD EPYC)."]}}